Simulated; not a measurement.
{"series": "Thermal ALD on Pt(111) with CH3CH2OH", "what_changes": "the metal's precursor", "about": "These values are gathered from the members' own records, and the series may have further members that aren't given here. A pair of members is compared in the methods that have both. The methods disagree on it if two put it in opposite orders, each by more than any stated margin, and it's otherwise too close to tell if one is within that margin. Signs are counted likewise. A percentage is null where the mean size is within the margin. Agreement between methods doesn't show that they're right.", "quantities": [{"quantity": "the lowest temperature at which the film grows, limited or not, in K", "methods_and_checks": ["Our own mean-field simulations of thermal ALD on one face of the film, every 25 °C from 50 to 650 °C, with rate constants from plane-wave DFT: rev-vdW-DF2's structures and vibrations, and each functional's single points. Doses are 10 Pa of the precursor for 2 s and 100 Pa of each co-reactant for 10 s. optB88-vdW is close kin to rev-vdW-DF2, and RPBE has no dispersion, which can give a molecule a false barrier to landing. The model has only the film's own surface and buries free carbon only where a quantity says so, so it can miss the decomposition that ends a real window. It assumes that by-products never return, so that an uphill cycle can run, that a dose of Si or B limits itself, and that just one layer of a compound film can react in a cycle, and mixes freely. It also assumes that H and a co-reactant's own species don't crowd the precursor's, though in DFT's layers they do. Many windows rest on that, so a note gives rev-vdW-DF2's value with shared crowding where it differs. Each cycle has its own list of steps, whose choice can change a carbon-bearing precursor's growth hundreds of times, and decide whether there is any. A full layer can jam, since a step's products need their whole size in it, which can give a false lack of growth. Growth can be very sensitive to those sizes: making one residue 7% smaller cut one cycle's a hundredfold, and giving fragments that differ only in H their own sizes, in place of one, moved some onsets by over 200 K, in several functionals alike. Growth counts as the film's where it's near its composition, the precursor doesn't go on depositing with its residues, and no one foreign solid stays favoured, with over one atom a nm² of its foreign elements on the face, through all the doses (in unlimited growth, the precursor's) of the last cycle, or of most of the last ones where they swing. One usually is after some dose, so a real film may be impure. Growth doesn't count as self-limited where a longer dose of the precursor, or of a co-reactant with Al or Zn, was found to raise the deposit steeply, to several layers. All four functionals put every checked deposition from a halide, a carbonyl or RuO4 too far uphill, by about half of its enthalpy's mean size, so a lack of growth, or etching, may be false even where they agree. This model missed our pass mark against published processes (70% of each outcome right, and temperatures within 50 K, better than guessing their median and 75% in order). So did an earlier version, whose cases guided its changes. It ran at its own doses, on flat faces, and is fitted to no case, but wasn't built blind to any. Growth counted, self-limited or not, at any temperature that the paper tried, unless one foreign solid stayed favoured. The figures are rev-vdW-DF2's. Its new cases are too few for a pass. Of 6 processes that grew the metal, it grew it in 3, but all of those are just old cases with one more dose. In 6 that grew an oxide or a nitride, it grew no metal, but nothing else either. For 7 precursors, its temperatures of decomposition were a mean 219 K from the published ones (42% of the absolute temperature; +162 K with its sign), or 120 K (23%; +40 K) if their carbon can become graphite, against 85 K for guessing their median. Many of the published ones are only upper bounds, and one is disputed. On the old cases, which are no test of the changes, it grew the metal in 19 of the 24 that did (RPBE in 4, and rev-vdW-DF2 in 2 if every adsorbate crowds every other), and wrongly in 3 of the 11 that didn't. It was off by 78 K (16%; +58 K) in 18 lowest reported temperatures of growth, against 47 K for guessing, and by 267 K (50%; +255 K) in 8 of decomposition, or 126 K (24%; +37 K) with graphite, against 86 K. Temperatures outside 50 to 650 °C count as those ends, and without graphite 9 of the 15 precursors didn't decompose below 650 °C. Most of the processes that grew the metal burn the ligands of Ru, Rh or Ir, and none confirms the model's growth from a chloride, or of a silicide or an aluminide. The model also missed our pass mark on published processes for Co, Cu, Ni, Pt, W and four nitrides, with no silicide or aluminide among them. They were listed beforehand, but the model was then changed after runs on closely related cycles, and a few weren't calculated. In rev-vdW-DF2 it grew the metal in 13 of 15 that did (7 if every adsorbate crowds every other, and 4 in RPBE), though two of those were only a Cu precursor's own decomposition. The count stayed at 13 until more of nitrogen's steps were added, which made it 14, but that came after these results had been seen, so the gain is no test. It grew the metal in just 2 of 12 more that had been set aside as poorer tests. It grew a conducting nitride in 2 of 10 that did, and only from 450 °C. Of 28 that gave an oxide, another nitride or nothing, it wrongly grew the conductor in 11 (4 with that crowding), and nothing in 14. With O₂ or O₃ as the only co-reactant, all 12 processes of Co, Cu, Ni and W really gave oxides, but it gave the metal in 7. It was off by a mean 122 K (23% of the absolute temperature; +89 K with its sign) in 11 lowest reported temperatures of growth, most of all on the nitrides, against 79 K for guessing their median. In 11 temperatures of decomposition, many only bounds and none on Cu or Ni, it was off by 264 K (51%; +264 K), or 135 K (26%; +84 K) with graphite, against 66 K. Those figures count as 650 °C the 2 that didn't grow below that, and the 7 that didn't decompose (1 with graphite)."], "members": [{"member": "Pt(CH2CHCH2)2", "note": "None up to 923 K in rev-vdW-DF2, optB88-vdW and RPBE. Perhaps lower in r²SCAN+rVV10. The cycles already deposit from 323 K in rev-vdW-DF2 (solid C), 323 K in optB88-vdW (solid C) and 473 K in RPBE (solid C), and only the favouring of that solid keeps this from counting. How much of it would form wasn't calculated. As the precursor lands, a ligand already lets go of much of its hold on the metal, so its binding includes that, and its first barriers aren't those of the whole molecule. Whether a search finds such a form is partly chance, and can make similar precursors' binding differ by over 2 eV. The precursor's carbon has no sink in the model's main runs, so any that stays shuts the face, and limits the growth by assumption. A lack of deposition by the precursor alone, or a window's upper end, is therefore no sign that it's stable. In the other limit, if its carbon can also become graphite with no barrier, which may be too easy, the precursor alone first goes on depositing at 50 °C in rev-vdW-DF2. Only bare C atoms and chains become graphite, so any other fragments can jam the face, and delay that by over 100 K. Growth counts as self-limited at 300 °C in rev-vdW-DF2; 350 to 375 °C in r²SCAN+rVV10; 250 °C in optB88-vdW, though it's unlimited at a lower temperature. Only thresholds tell the two apart, so it may still rise in step with the dose. ", "r²SCAN+rVV10": 323.0}, {"member": "Pt(CH3)2(CO)2", "note": "None up to 923 K in rev-vdW-DF2, r²SCAN+rVV10, optB88-vdW and RPBE. The cycles already deposit from 398 K in rev-vdW-DF2 (solid C), 398 K in r²SCAN+rVV10 (solid C), 398 K in optB88-vdW (solid C) and 373 K in RPBE (solid C), and only the favouring of that solid keeps this from counting. How much of it would form wasn't calculated. The precursor's carbon has no sink in the model's main runs, so any that stays shuts the face, and limits the growth by assumption. A lack of deposition by the precursor alone, or a window's upper end, is therefore no sign that it's stable. In the other limit, if its carbon can also become graphite with no barrier, which may be too easy, the precursor alone first goes on depositing at 125 °C in rev-vdW-DF2. Only bare C atoms and chains become graphite, so any other fragments can jam the face, and delay that by over 100 K."}, {"member": "Pt(CH3)2(cod)", "note": "None up to 923 K in rev-vdW-DF2, r²SCAN+rVV10, optB88-vdW and RPBE. The cycles already deposit from 873 K in optB88-vdW (solid C), and only the favouring of that solid keeps this from counting. How much of it would form wasn't calculated. As the precursor lands, a ligand already lets go of much of its hold on the metal, so its binding includes that, and its first barriers aren't those of the whole molecule. Whether a search finds such a form is partly chance, and can make similar precursors' binding differ by over 2 eV. The precursor's carbon has no sink in the model's main runs, so any that stays shuts the face, and limits the growth by assumption. A lack of deposition by the precursor alone, or a window's upper end, is therefore no sign that it's stable. In the other limit, if its carbon can also become graphite with no barrier, which may be too easy, the precursor alone first goes on depositing at 450 °C in rev-vdW-DF2. Only bare C atoms and chains become graphite, so any other fragments can jam the face, and delay that by over 100 K."}, {"member": "Pt(CH3)3Cp", "note": "None up to 923 K in rev-vdW-DF2, r²SCAN+rVV10, optB88-vdW and RPBE. The cycles already deposit from 848 K in optB88-vdW (solid C), and only the favouring of that solid keeps this from counting. How much of it would form wasn't calculated. As the precursor lands, a ligand already lets go of much of its hold on the metal, so its binding includes that, and its first barriers aren't those of the whole molecule. Whether a search finds such a form is partly chance, and can make similar precursors' binding differ by over 2 eV. The precursor's carbon has no sink in the model's main runs, so any that stays shuts the face, and limits the growth by assumption. A lack of deposition by the precursor alone, or a window's upper end, is therefore no sign that it's stable. In the other limit, if its carbon can also become graphite with no barrier, which may be too easy, the precursor alone first goes on depositing at 425 °C in rev-vdW-DF2. Only bare C atoms and chains become graphite, so any other fragments can jam the face, and delay that by over 100 K."}, {"member": "Pt(MeCp)(CH3)3", "note": "None up to 923 K in rev-vdW-DF2, r²SCAN+rVV10, optB88-vdW and RPBE. The cycles already deposit from 923 K in optB88-vdW (solid C), and only the favouring of that solid keeps this from counting. How much of it would form wasn't calculated. The precursor's carbon has no sink in the model's main runs, so any that stays shuts the face, and limits the growth by assumption. A lack of deposition by the precursor alone, or a window's upper end, is therefore no sign that it's stable. In the other limit, if its carbon can also become graphite with no barrier, which may be too easy, the precursor alone first goes on depositing at 425 °C in rev-vdW-DF2. Only bare C atoms and chains become graphite, so any other fragments can jam the face, and delay that by over 100 K."}, {"member": "Pt(PF3)4", "note": "None up to 923 K in rev-vdW-DF2, optB88-vdW and RPBE. Perhaps lower in r²SCAN+rVV10. The cycles already deposit from 323 K in rev-vdW-DF2 (solid C) and 323 K in optB88-vdW (solid C), and only the favouring of that solid keeps this from counting. How much of it would form wasn't calculated. ", "r²SCAN+rVV10": 323.0}, {"member": "Pt(acac)2", "note": "None up to 923 K in rev-vdW-DF2, r²SCAN+rVV10, optB88-vdW and RPBE. The cycles already deposit from 623 K in optB88-vdW (solid C), and only the favouring of that solid keeps this from counting. How much of it would form wasn't calculated. The precursor's carbon has no sink in the model's main runs, so any that stays shuts the face, and limits the growth by assumption. A lack of deposition by the precursor alone, or a window's upper end, is therefore no sign that it's stable. In the other limit, if its carbon can also become graphite with no barrier, which may be too easy, the precursor alone first goes on depositing at 175 °C in rev-vdW-DF2. Only bare C atoms and chains become graphite, so any other fragments can jam the face, and delay that by over 100 K."}, {"member": "PtF6", "note": "None up to 923 K in rev-vdW-DF2, r²SCAN+rVV10, optB88-vdW and RPBE. The cycles already deposit from 373 K in rev-vdW-DF2 (solid C) and 398 K in optB88-vdW (solid C), and only the favouring of that solid keeps this from counting. How much of it would form wasn't calculated. PtF4 or PtF5 leaves as fast as its vapour pressure in the model allows at 50 to 75 °C in rev-vdW-DF2; 175 to 200 °C in r²SCAN+rVV10; 100 to 150 °C in optB88-vdW. That rate is an upper bound, and the pressure can be several powers of ten off, so any etching, onset or end of growth there is unsure."}]}, {"quantity": "the lowest temperature at which the precursor by itself goes on depositing its metal, or a carbide, nitride, oxide or phosphide of it, in K", "methods_and_checks": ["Our own mean-field simulations of thermal ALD on one face of the film, every 25 °C from 50 to 650 °C, with rate constants from plane-wave DFT: rev-vdW-DF2's structures and vibrations, and each functional's single points. Doses are 10 Pa of the precursor for 2 s and 100 Pa of each co-reactant for 10 s. optB88-vdW is close kin to rev-vdW-DF2, and RPBE has no dispersion, which can give a molecule a false barrier to landing. The model has only the film's own surface and buries free carbon only where a quantity says so, so it can miss the decomposition that ends a real window. It assumes that by-products never return, so that an uphill cycle can run, that a dose of Si or B limits itself, and that just one layer of a compound film can react in a cycle, and mixes freely. It also assumes that H and a co-reactant's own species don't crowd the precursor's, though in DFT's layers they do. Many windows rest on that, so a note gives rev-vdW-DF2's value with shared crowding where it differs. Each cycle has its own list of steps, whose choice can change a carbon-bearing precursor's growth hundreds of times, and decide whether there is any. A full layer can jam, since a step's products need their whole size in it, which can give a false lack of growth. Growth can be very sensitive to those sizes: making one residue 7% smaller cut one cycle's a hundredfold, and giving fragments that differ only in H their own sizes, in place of one, moved some onsets by over 200 K, in several functionals alike. Growth counts as the film's where it's near its composition, the precursor doesn't go on depositing with its residues, and no one foreign solid stays favoured, with over one atom a nm² of its foreign elements on the face, through all the doses (in unlimited growth, the precursor's) of the last cycle, or of most of the last ones where they swing. One usually is after some dose, so a real film may be impure. Growth doesn't count as self-limited where a longer dose of the precursor, or of a co-reactant with Al or Zn, was found to raise the deposit steeply, to several layers. All four functionals put every checked deposition from a halide, a carbonyl or RuO4 too far uphill, by about half of its enthalpy's mean size, so a lack of growth, or etching, may be false even where they agree. This model missed our pass mark against published processes (70% of each outcome right, and temperatures within 50 K, better than guessing their median and 75% in order). So did an earlier version, whose cases guided its changes. It ran at its own doses, on flat faces, and is fitted to no case, but wasn't built blind to any. Growth counted, self-limited or not, at any temperature that the paper tried, unless one foreign solid stayed favoured. The figures are rev-vdW-DF2's. Its new cases are too few for a pass. Of 6 processes that grew the metal, it grew it in 3, but all of those are just old cases with one more dose. In 6 that grew an oxide or a nitride, it grew no metal, but nothing else either. For 7 precursors, its temperatures of decomposition were a mean 219 K from the published ones (42% of the absolute temperature; +162 K with its sign), or 120 K (23%; +40 K) if their carbon can become graphite, against 85 K for guessing their median. Many of the published ones are only upper bounds, and one is disputed. On the old cases, which are no test of the changes, it grew the metal in 19 of the 24 that did (RPBE in 4, and rev-vdW-DF2 in 2 if every adsorbate crowds every other), and wrongly in 3 of the 11 that didn't. It was off by 78 K (16%; +58 K) in 18 lowest reported temperatures of growth, against 47 K for guessing, and by 267 K (50%; +255 K) in 8 of decomposition, or 126 K (24%; +37 K) with graphite, against 86 K. Temperatures outside 50 to 650 °C count as those ends, and without graphite 9 of the 15 precursors didn't decompose below 650 °C. Most of the processes that grew the metal burn the ligands of Ru, Rh or Ir, and none confirms the model's growth from a chloride, or of a silicide or an aluminide. The model also missed our pass mark on published processes for Co, Cu, Ni, Pt, W and four nitrides, with no silicide or aluminide among them. They were listed beforehand, but the model was then changed after runs on closely related cycles, and a few weren't calculated. In rev-vdW-DF2 it grew the metal in 13 of 15 that did (7 if every adsorbate crowds every other, and 4 in RPBE), though two of those were only a Cu precursor's own decomposition. The count stayed at 13 until more of nitrogen's steps were added, which made it 14, but that came after these results had been seen, so the gain is no test. It grew the metal in just 2 of 12 more that had been set aside as poorer tests. It grew a conducting nitride in 2 of 10 that did, and only from 450 °C. Of 28 that gave an oxide, another nitride or nothing, it wrongly grew the conductor in 11 (4 with that crowding), and nothing in 14. With O₂ or O₃ as the only co-reactant, all 12 processes of Co, Cu, Ni and W really gave oxides, but it gave the metal in 7. It was off by a mean 122 K (23% of the absolute temperature; +89 K with its sign) in 11 lowest reported temperatures of growth, most of all on the nitrides, against 79 K for guessing their median. In 11 temperatures of decomposition, many only bounds and none on Cu or Ni, it was off by 264 K (51%; +264 K), or 135 K (26%; +84 K) with graphite, against 66 K. Those figures count as 650 °C the 2 that didn't grow below that, and the 7 that didn't decompose (1 with graphite)."], "members": [{"member": "Pt(CH2CHCH2)2", "note": "Perhaps lower in rev-vdW-DF2, r²SCAN+rVV10 and optB88-vdW. As the precursor lands, a ligand already lets go of much of its hold on the metal, so its binding includes that, and its first barriers aren't those of the whole molecule. Whether a search finds such a form is partly chance, and can make similar precursors' binding differ by over 2 eV. The precursor's carbon has no sink in the model's main runs, so any that stays shuts the face, and limits the growth by assumption. A lack of deposition by the precursor alone, or a window's upper end, is therefore no sign that it's stable. In the other limit, if its carbon can also become graphite with no barrier, which may be too easy, the precursor alone first goes on depositing at 50 °C in rev-vdW-DF2. Only bare C atoms and chains become graphite, so any other fragments can jam the face, and delay that by over 100 K.", "rev-vdW-DF2": 323.0, "r²SCAN+rVV10": 323.0, "optB88-vdW": 323.0, "RPBE": 473.0}, {"member": "Pt(CH3)2(CO)2", "note": "With shared crowding, 473 K. The precursor's carbon has no sink in the model's main runs, so any that stays shuts the face, and limits the growth by assumption. A lack of deposition by the precursor alone, or a window's upper end, is therefore no sign that it's stable. In the other limit, if its carbon can also become graphite with no barrier, which may be too easy, the precursor alone first goes on depositing at 125 °C in rev-vdW-DF2. Only bare C atoms and chains become graphite, so any other fragments can jam the face, and delay that by over 100 K.", "rev-vdW-DF2": 398.0, "r²SCAN+rVV10": 398.0, "optB88-vdW": 398.0, "RPBE": 398.0}, {"member": "Pt(CH3)2(cod)", "note": "No temperature can be given in rev-vdW-DF2, r²SCAN+rVV10, optB88-vdW and RPBE. As the precursor lands, a ligand already lets go of much of its hold on the metal, so its binding includes that, and its first barriers aren't those of the whole molecule. Whether a search finds such a form is partly chance, and can make similar precursors' binding differ by over 2 eV. The precursor's carbon has no sink in the model's main runs, so any that stays shuts the face, and limits the growth by assumption. A lack of deposition by the precursor alone, or a window's upper end, is therefore no sign that it's stable. In the other limit, if its carbon can also become graphite with no barrier, which may be too easy, the precursor alone first goes on depositing at 450 °C in rev-vdW-DF2. Only bare C atoms and chains become graphite, so any other fragments can jam the face, and delay that by over 100 K."}, {"member": "Pt(CH3)3Cp", "note": "No temperature can be given in rev-vdW-DF2, r²SCAN+rVV10 and RPBE. As the precursor lands, a ligand already lets go of much of its hold on the metal, so its binding includes that, and its first barriers aren't those of the whole molecule. Whether a search finds such a form is partly chance, and can make similar precursors' binding differ by over 2 eV. The precursor's carbon has no sink in the model's main runs, so any that stays shuts the face, and limits the growth by assumption. A lack of deposition by the precursor alone, or a window's upper end, is therefore no sign that it's stable. In the other limit, if its carbon can also become graphite with no barrier, which may be too easy, the precursor alone first goes on depositing at 425 °C in rev-vdW-DF2. Only bare C atoms and chains become graphite, so any other fragments can jam the face, and delay that by over 100 K.", "optB88-vdW": 923.0}, {"member": "Pt(MeCp)(CH3)3", "note": "No temperature can be given in rev-vdW-DF2, r²SCAN+rVV10 and RPBE. The precursor's carbon has no sink in the model's main runs, so any that stays shuts the face, and limits the growth by assumption. A lack of deposition by the precursor alone, or a window's upper end, is therefore no sign that it's stable. In the other limit, if its carbon can also become graphite with no barrier, which may be too easy, the precursor alone first goes on depositing at 425 °C in rev-vdW-DF2. Only bare C atoms and chains become graphite, so any other fragments can jam the face, and delay that by over 100 K.", "optB88-vdW": 923.0}, {"member": "Pt(PF3)4", "note": "None up to 923 K in RPBE. Perhaps lower in rev-vdW-DF2, r²SCAN+rVV10 and optB88-vdW.", "rev-vdW-DF2": 323.0, "r²SCAN+rVV10": 323.0, "optB88-vdW": 323.0}, {"member": "Pt(acac)2", "note": "No temperature can be given in rev-vdW-DF2 and RPBE. The precursor's carbon has no sink in the model's main runs, so any that stays shuts the face, and limits the growth by assumption. A lack of deposition by the precursor alone, or a window's upper end, is therefore no sign that it's stable. In the other limit, if its carbon can also become graphite with no barrier, which may be too easy, the precursor alone first goes on depositing at 175 °C in rev-vdW-DF2. Only bare C atoms and chains become graphite, so any other fragments can jam the face, and delay that by over 100 K.", "r²SCAN+rVV10": 673.0, "optB88-vdW": 598.0}, {"member": "PtF6", "note": "None up to 923 K in rev-vdW-DF2, r²SCAN+rVV10, optB88-vdW and RPBE. PtF4 leaves as fast as its vapour pressure in the model allows at 50 to 75 °C in rev-vdW-DF2; 175 °C in r²SCAN+rVV10; 125 °C in optB88-vdW. That rate is an upper bound, and the pressure can be several powers of ten off, so any etching, onset or end of growth there is unsure."}], "agreement": {"margin": 25.0, "all methods but RPBE": {"on_each_member's_sign": {"agree": 4, "disagree": 0}, "on_each_pair's_order": {"agree": 5, "disagree": 0, "too_close_to_tell": 1}}, "all methods": {"on_each_member's_sign": {"agree": 4, "disagree": 0}, "on_each_pair's_order": {"agree": 4, "disagree": 1, "too_close_to_tell": 1}}, "r²SCAN+rVV10 against optB88-vdW": {"on_each_member's_sign": {"agree": 4, "disagree": 0}, "on_each_pair's_order": {"agree": 5, "disagree": 0, "too_close_to_tell": 1}, "mean_difference": 18.8, "mean_absolute_difference_as_percent_of_the_mean_size": 4.6, "mean_absolute_difference_in_changes_between_members_as_percent_of_their_mean_size": 25.0}, "rev-vdW-DF2 against optB88-vdW": {"on_each_member's_sign": {"agree": 3, "disagree": 0}, "on_each_pair's_order": {"agree": 2, "disagree": 0, "too_close_to_tell": 1}, "mean_difference": 0.0, "mean_absolute_difference_as_percent_of_the_mean_size": 0.0, "mean_absolute_difference_in_changes_between_members_as_percent_of_their_mean_size": 0.0}, "RPBE against optB88-vdW": {"on_each_member's_sign": {"agree": 2, "disagree": 0}, "on_each_pair's_order": {"agree": 0, "disagree": 1}, "mean_difference": 75.0, "mean_absolute_difference_as_percent_of_the_mean_size": 20.8, "mean_absolute_difference_in_changes_between_members_as_percent_of_their_mean_size": 200.0}}}, {"quantity": "the lowest temperature at which one dose of the precursor by itself leaves a C atom a nm² in broken ligands, in K", "methods_and_checks": ["Our own mean-field simulations of thermal ALD on one face of the film, every 25 °C from 50 to 650 °C, with rate constants from plane-wave DFT: rev-vdW-DF2's structures and vibrations, and each functional's single points. Doses are 10 Pa of the precursor for 2 s and 100 Pa of each co-reactant for 10 s. optB88-vdW is close kin to rev-vdW-DF2, and RPBE has no dispersion, which can give a molecule a false barrier to landing. The model has only the film's own surface and buries free carbon only where a quantity says so, so it can miss the decomposition that ends a real window. It assumes that by-products never return, so that an uphill cycle can run, that a dose of Si or B limits itself, and that just one layer of a compound film can react in a cycle, and mixes freely. It also assumes that H and a co-reactant's own species don't crowd the precursor's, though in DFT's layers they do. Many windows rest on that, so a note gives rev-vdW-DF2's value with shared crowding where it differs. Each cycle has its own list of steps, whose choice can change a carbon-bearing precursor's growth hundreds of times, and decide whether there is any. A full layer can jam, since a step's products need their whole size in it, which can give a false lack of growth. Growth can be very sensitive to those sizes: making one residue 7% smaller cut one cycle's a hundredfold, and giving fragments that differ only in H their own sizes, in place of one, moved some onsets by over 200 K, in several functionals alike. Growth counts as the film's where it's near its composition, the precursor doesn't go on depositing with its residues, and no one foreign solid stays favoured, with over one atom a nm² of its foreign elements on the face, through all the doses (in unlimited growth, the precursor's) of the last cycle, or of most of the last ones where they swing. One usually is after some dose, so a real film may be impure. Growth doesn't count as self-limited where a longer dose of the precursor, or of a co-reactant with Al or Zn, was found to raise the deposit steeply, to several layers. All four functionals put every checked deposition from a halide, a carbonyl or RuO4 too far uphill, by about half of its enthalpy's mean size, so a lack of growth, or etching, may be false even where they agree. This model missed our pass mark against published processes (70% of each outcome right, and temperatures within 50 K, better than guessing their median and 75% in order). So did an earlier version, whose cases guided its changes. It ran at its own doses, on flat faces, and is fitted to no case, but wasn't built blind to any. Growth counted, self-limited or not, at any temperature that the paper tried, unless one foreign solid stayed favoured. The figures are rev-vdW-DF2's. Its new cases are too few for a pass. Of 6 processes that grew the metal, it grew it in 3, but all of those are just old cases with one more dose. In 6 that grew an oxide or a nitride, it grew no metal, but nothing else either. For 7 precursors, its temperatures of decomposition were a mean 219 K from the published ones (42% of the absolute temperature; +162 K with its sign), or 120 K (23%; +40 K) if their carbon can become graphite, against 85 K for guessing their median. Many of the published ones are only upper bounds, and one is disputed. On the old cases, which are no test of the changes, it grew the metal in 19 of the 24 that did (RPBE in 4, and rev-vdW-DF2 in 2 if every adsorbate crowds every other), and wrongly in 3 of the 11 that didn't. It was off by 78 K (16%; +58 K) in 18 lowest reported temperatures of growth, against 47 K for guessing, and by 267 K (50%; +255 K) in 8 of decomposition, or 126 K (24%; +37 K) with graphite, against 86 K. Temperatures outside 50 to 650 °C count as those ends, and without graphite 9 of the 15 precursors didn't decompose below 650 °C. Most of the processes that grew the metal burn the ligands of Ru, Rh or Ir, and none confirms the model's growth from a chloride, or of a silicide or an aluminide. The model also missed our pass mark on published processes for Co, Cu, Ni, Pt, W and four nitrides, with no silicide or aluminide among them. They were listed beforehand, but the model was then changed after runs on closely related cycles, and a few weren't calculated. In rev-vdW-DF2 it grew the metal in 13 of 15 that did (7 if every adsorbate crowds every other, and 4 in RPBE), though two of those were only a Cu precursor's own decomposition. The count stayed at 13 until more of nitrogen's steps were added, which made it 14, but that came after these results had been seen, so the gain is no test. It grew the metal in just 2 of 12 more that had been set aside as poorer tests. It grew a conducting nitride in 2 of 10 that did, and only from 450 °C. Of 28 that gave an oxide, another nitride or nothing, it wrongly grew the conductor in 11 (4 with that crowding), and nothing in 14. With O₂ or O₃ as the only co-reactant, all 12 processes of Co, Cu, Ni and W really gave oxides, but it gave the metal in 7. It was off by a mean 122 K (23% of the absolute temperature; +89 K with its sign) in 11 lowest reported temperatures of growth, most of all on the nitrides, against 79 K for guessing their median. In 11 temperatures of decomposition, many only bounds and none on Cu or Ni, it was off by 264 K (51%; +264 K), or 135 K (26%; +84 K) with graphite, against 66 K. Those figures count as 650 °C the 2 that didn't grow below that, and the 7 that didn't decompose (1 with graphite)."], "members": [{"member": "Pt(CH2CHCH2)2", "note": "Perhaps lower in rev-vdW-DF2, r²SCAN+rVV10 and optB88-vdW. As the precursor lands, a ligand already lets go of much of its hold on the metal, so its binding includes that, and its first barriers aren't those of the whole molecule. Whether a search finds such a form is partly chance, and can make similar precursors' binding differ by over 2 eV. The precursor's carbon has no sink in the model's main runs, so any that stays shuts the face, and limits the growth by assumption. A lack of deposition by the precursor alone, or a window's upper end, is therefore no sign that it's stable. In the other limit, if its carbon can also become graphite with no barrier, which may be too easy, the precursor alone first goes on depositing at 50 °C in rev-vdW-DF2. Only bare C atoms and chains become graphite, so any other fragments can jam the face, and delay that by over 100 K.", "rev-vdW-DF2": 323.0, "r²SCAN+rVV10": 323.0, "optB88-vdW": 323.0, "RPBE": 348.0}, {"member": "Pt(CH3)2(CO)2", "note": "Perhaps lower in rev-vdW-DF2, r²SCAN+rVV10, optB88-vdW and RPBE. The precursor's carbon has no sink in the model's main runs, so any that stays shuts the face, and limits the growth by assumption. A lack of deposition by the precursor alone, or a window's upper end, is therefore no sign that it's stable. In the other limit, if its carbon can also become graphite with no barrier, which may be too easy, the precursor alone first goes on depositing at 125 °C in rev-vdW-DF2. Only bare C atoms and chains become graphite, so any other fragments can jam the face, and delay that by over 100 K.", "rev-vdW-DF2": 323.0, "r²SCAN+rVV10": 323.0, "optB88-vdW": 323.0, "RPBE": 323.0}, {"member": "Pt(CH3)2(cod)", "note": "None up to 923 K in RPBE. Perhaps lower in rev-vdW-DF2, r²SCAN+rVV10 and optB88-vdW. As the precursor lands, a ligand already lets go of much of its hold on the metal, so its binding includes that, and its first barriers aren't those of the whole molecule. Whether a search finds such a form is partly chance, and can make similar precursors' binding differ by over 2 eV. The precursor's carbon has no sink in the model's main runs, so any that stays shuts the face, and limits the growth by assumption. A lack of deposition by the precursor alone, or a window's upper end, is therefore no sign that it's stable. In the other limit, if its carbon can also become graphite with no barrier, which may be too easy, the precursor alone first goes on depositing at 450 °C in rev-vdW-DF2. Only bare C atoms and chains become graphite, so any other fragments can jam the face, and delay that by over 100 K.", "rev-vdW-DF2": 323.0, "r²SCAN+rVV10": 323.0, "optB88-vdW": 323.0}, {"member": "Pt(CH3)3Cp", "note": "None up to 923 K in RPBE. Perhaps lower in rev-vdW-DF2, r²SCAN+rVV10 and optB88-vdW. As the precursor lands, a ligand already lets go of much of its hold on the metal, so its binding includes that, and its first barriers aren't those of the whole molecule. Whether a search finds such a form is partly chance, and can make similar precursors' binding differ by over 2 eV. The precursor's carbon has no sink in the model's main runs, so any that stays shuts the face, and limits the growth by assumption. A lack of deposition by the precursor alone, or a window's upper end, is therefore no sign that it's stable. In the other limit, if its carbon can also become graphite with no barrier, which may be too easy, the precursor alone first goes on depositing at 425 °C in rev-vdW-DF2. Only bare C atoms and chains become graphite, so any other fragments can jam the face, and delay that by over 100 K.", "rev-vdW-DF2": 323.0, "r²SCAN+rVV10": 323.0, "optB88-vdW": 323.0}, {"member": "Pt(MeCp)(CH3)3", "note": "None up to 923 K in RPBE. Perhaps lower in rev-vdW-DF2, r²SCAN+rVV10 and optB88-vdW. The precursor's carbon has no sink in the model's main runs, so any that stays shuts the face, and limits the growth by assumption. A lack of deposition by the precursor alone, or a window's upper end, is therefore no sign that it's stable. In the other limit, if its carbon can also become graphite with no barrier, which may be too easy, the precursor alone first goes on depositing at 425 °C in rev-vdW-DF2. Only bare C atoms and chains become graphite, so any other fragments can jam the face, and delay that by over 100 K.", "rev-vdW-DF2": 323.0, "r²SCAN+rVV10": 323.0, "optB88-vdW": 323.0}, {"member": "Pt(acac)2", "note": "None up to 923 K in RPBE. Perhaps lower in rev-vdW-DF2, r²SCAN+rVV10 and optB88-vdW. The precursor's carbon has no sink in the model's main runs, so any that stays shuts the face, and limits the growth by assumption. A lack of deposition by the precursor alone, or a window's upper end, is therefore no sign that it's stable. In the other limit, if its carbon can also become graphite with no barrier, which may be too easy, the precursor alone first goes on depositing at 175 °C in rev-vdW-DF2. Only bare C atoms and chains become graphite, so any other fragments can jam the face, and delay that by over 100 K.", "rev-vdW-DF2": 323.0, "r²SCAN+rVV10": 323.0, "optB88-vdW": 323.0}], "agreement": {"margin": 25.0, "all methods but RPBE": {"on_each_member's_sign": {"agree": 6, "disagree": 0}, "on_each_pair's_order": {"agree": 0, "disagree": 0, "too_close_to_tell": 15}}, "all methods": {"on_each_member's_sign": {"agree": 6, "disagree": 0}, "on_each_pair's_order": {"agree": 0, "disagree": 0, "too_close_to_tell": 15}}, "r²SCAN+rVV10 against rev-vdW-DF2": {"on_each_member's_sign": {"agree": 6, "disagree": 0}, "on_each_pair's_order": {"agree": 0, "disagree": 0, "too_close_to_tell": 15}, "mean_difference": 0.0, "mean_absolute_difference_as_percent_of_the_mean_size": 0.0, "mean_absolute_difference_in_changes_between_members_as_percent_of_their_mean_size": null}, "optB88-vdW against rev-vdW-DF2": {"on_each_member's_sign": {"agree": 6, "disagree": 0}, "on_each_pair's_order": {"agree": 0, "disagree": 0, "too_close_to_tell": 15}, "mean_difference": 0.0, "mean_absolute_difference_as_percent_of_the_mean_size": 0.0, "mean_absolute_difference_in_changes_between_members_as_percent_of_their_mean_size": null}, "RPBE against rev-vdW-DF2": {"on_each_member's_sign": {"agree": 2, "disagree": 0}, "on_each_pair's_order": {"agree": 0, "disagree": 0, "too_close_to_tell": 1}, "mean_difference": 12.5, "mean_absolute_difference_as_percent_of_the_mean_size": 3.9, "mean_absolute_difference_in_changes_between_members_as_percent_of_their_mean_size": null}}}, {"quantity": "the lowest temperature at which the precursor by itself goes on depositing if its carbon can also become graphite with no barrier, in K", "methods_and_checks": ["Our own mean-field simulations of thermal ALD on one face of the film, every 25 °C from 50 to 650 °C, with rate constants from plane-wave DFT: rev-vdW-DF2's structures and vibrations, and each functional's single points. Doses are 10 Pa of the precursor for 2 s and 100 Pa of each co-reactant for 10 s. optB88-vdW is close kin to rev-vdW-DF2, and RPBE has no dispersion, which can give a molecule a false barrier to landing. The model has only the film's own surface and buries free carbon only where a quantity says so, so it can miss the decomposition that ends a real window. It assumes that by-products never return, so that an uphill cycle can run, that a dose of Si or B limits itself, and that just one layer of a compound film can react in a cycle, and mixes freely. It also assumes that H and a co-reactant's own species don't crowd the precursor's, though in DFT's layers they do. Many windows rest on that, so a note gives rev-vdW-DF2's value with shared crowding where it differs. Each cycle has its own list of steps, whose choice can change a carbon-bearing precursor's growth hundreds of times, and decide whether there is any. A full layer can jam, since a step's products need their whole size in it, which can give a false lack of growth. Growth can be very sensitive to those sizes: making one residue 7% smaller cut one cycle's a hundredfold, and giving fragments that differ only in H their own sizes, in place of one, moved some onsets by over 200 K, in several functionals alike. Growth counts as the film's where it's near its composition, the precursor doesn't go on depositing with its residues, and no one foreign solid stays favoured, with over one atom a nm² of its foreign elements on the face, through all the doses (in unlimited growth, the precursor's) of the last cycle, or of most of the last ones where they swing. One usually is after some dose, so a real film may be impure. Growth doesn't count as self-limited where a longer dose of the precursor, or of a co-reactant with Al or Zn, was found to raise the deposit steeply, to several layers. All four functionals put every checked deposition from a halide, a carbonyl or RuO4 too far uphill, by about half of its enthalpy's mean size, so a lack of growth, or etching, may be false even where they agree. This model missed our pass mark against published processes (70% of each outcome right, and temperatures within 50 K, better than guessing their median and 75% in order). So did an earlier version, whose cases guided its changes. It ran at its own doses, on flat faces, and is fitted to no case, but wasn't built blind to any. Growth counted, self-limited or not, at any temperature that the paper tried, unless one foreign solid stayed favoured. The figures are rev-vdW-DF2's. Its new cases are too few for a pass. Of 6 processes that grew the metal, it grew it in 3, but all of those are just old cases with one more dose. In 6 that grew an oxide or a nitride, it grew no metal, but nothing else either. For 7 precursors, its temperatures of decomposition were a mean 219 K from the published ones (42% of the absolute temperature; +162 K with its sign), or 120 K (23%; +40 K) if their carbon can become graphite, against 85 K for guessing their median. Many of the published ones are only upper bounds, and one is disputed. On the old cases, which are no test of the changes, it grew the metal in 19 of the 24 that did (RPBE in 4, and rev-vdW-DF2 in 2 if every adsorbate crowds every other), and wrongly in 3 of the 11 that didn't. It was off by 78 K (16%; +58 K) in 18 lowest reported temperatures of growth, against 47 K for guessing, and by 267 K (50%; +255 K) in 8 of decomposition, or 126 K (24%; +37 K) with graphite, against 86 K. Temperatures outside 50 to 650 °C count as those ends, and without graphite 9 of the 15 precursors didn't decompose below 650 °C. Most of the processes that grew the metal burn the ligands of Ru, Rh or Ir, and none confirms the model's growth from a chloride, or of a silicide or an aluminide. The model also missed our pass mark on published processes for Co, Cu, Ni, Pt, W and four nitrides, with no silicide or aluminide among them. They were listed beforehand, but the model was then changed after runs on closely related cycles, and a few weren't calculated. In rev-vdW-DF2 it grew the metal in 13 of 15 that did (7 if every adsorbate crowds every other, and 4 in RPBE), though two of those were only a Cu precursor's own decomposition. The count stayed at 13 until more of nitrogen's steps were added, which made it 14, but that came after these results had been seen, so the gain is no test. It grew the metal in just 2 of 12 more that had been set aside as poorer tests. It grew a conducting nitride in 2 of 10 that did, and only from 450 °C. Of 28 that gave an oxide, another nitride or nothing, it wrongly grew the conductor in 11 (4 with that crowding), and nothing in 14. With O₂ or O₃ as the only co-reactant, all 12 processes of Co, Cu, Ni and W really gave oxides, but it gave the metal in 7. It was off by a mean 122 K (23% of the absolute temperature; +89 K with its sign) in 11 lowest reported temperatures of growth, most of all on the nitrides, against 79 K for guessing their median. In 11 temperatures of decomposition, many only bounds and none on Cu or Ni, it was off by 264 K (51%; +264 K), or 135 K (26%; +84 K) with graphite, against 66 K. Those figures count as 650 °C the 2 that didn't grow below that, and the 7 that didn't decompose (1 with graphite)."], "members": [{"member": "Pt(CH2CHCH2)2", "note": "Perhaps lower in rev-vdW-DF2, r²SCAN+rVV10 and optB88-vdW. As the precursor lands, a ligand already lets go of much of its hold on the metal, so its binding includes that, and its first barriers aren't those of the whole molecule. Whether a search finds such a form is partly chance, and can make similar precursors' binding differ by over 2 eV. The precursor's carbon has no sink in the model's main runs, so any that stays shuts the face, and limits the growth by assumption. A lack of deposition by the precursor alone, or a window's upper end, is therefore no sign that it's stable. In the other limit, if its carbon can also become graphite with no barrier, which may be too easy, the precursor alone first goes on depositing at 50 °C in rev-vdW-DF2. Only bare C atoms and chains become graphite, so any other fragments can jam the face, and delay that by over 100 K.", "rev-vdW-DF2": 323.0, "r²SCAN+rVV10": 323.0, "optB88-vdW": 323.0, "RPBE": 473.0}, {"member": "Pt(CH3)2(CO)2", "note": "With shared crowding, 473 K. The precursor's carbon has no sink in the model's main runs, so any that stays shuts the face, and limits the growth by assumption. A lack of deposition by the precursor alone, or a window's upper end, is therefore no sign that it's stable. In the other limit, if its carbon can also become graphite with no barrier, which may be too easy, the precursor alone first goes on depositing at 125 °C in rev-vdW-DF2. Only bare C atoms and chains become graphite, so any other fragments can jam the face, and delay that by over 100 K.", "rev-vdW-DF2": 398.0, "r²SCAN+rVV10": 398.0, "optB88-vdW": 398.0, "RPBE": 398.0}, {"member": "Pt(CH3)2(cod)", "note": "No temperature can be given in RPBE. With shared crowding, 673 K. As the precursor lands, a ligand already lets go of much of its hold on the metal, so its binding includes that, and its first barriers aren't those of the whole molecule. Whether a search finds such a form is partly chance, and can make similar precursors' binding differ by over 2 eV. The precursor's carbon has no sink in the model's main runs, so any that stays shuts the face, and limits the growth by assumption. A lack of deposition by the precursor alone, or a window's upper end, is therefore no sign that it's stable. In the other limit, if its carbon can also become graphite with no barrier, which may be too easy, the precursor alone first goes on depositing at 450 °C in rev-vdW-DF2. Only bare C atoms and chains become graphite, so any other fragments can jam the face, and delay that by over 100 K.", "rev-vdW-DF2": 723.0, "r²SCAN+rVV10": 773.0, "optB88-vdW": 673.0}, {"member": "Pt(CH3)3Cp", "note": "No temperature can be given in RPBE. With shared crowding, 723 K. As the precursor lands, a ligand already lets go of much of its hold on the metal, so its binding includes that, and its first barriers aren't those of the whole molecule. Whether a search finds such a form is partly chance, and can make similar precursors' binding differ by over 2 eV. The precursor's carbon has no sink in the model's main runs, so any that stays shuts the face, and limits the growth by assumption. A lack of deposition by the precursor alone, or a window's upper end, is therefore no sign that it's stable. In the other limit, if its carbon can also become graphite with no barrier, which may be too easy, the precursor alone first goes on depositing at 425 °C in rev-vdW-DF2. Only bare C atoms and chains become graphite, so any other fragments can jam the face, and delay that by over 100 K.", "rev-vdW-DF2": 698.0, "r²SCAN+rVV10": 773.0, "optB88-vdW": 698.0}, {"member": "Pt(MeCp)(CH3)3", "note": "No temperature can be given in RPBE. With shared crowding, 673 K. The precursor's carbon has no sink in the model's main runs, so any that stays shuts the face, and limits the growth by assumption. A lack of deposition by the precursor alone, or a window's upper end, is therefore no sign that it's stable. In the other limit, if its carbon can also become graphite with no barrier, which may be too easy, the precursor alone first goes on depositing at 425 °C in rev-vdW-DF2. Only bare C atoms and chains become graphite, so any other fragments can jam the face, and delay that by over 100 K.", "rev-vdW-DF2": 698.0, "r²SCAN+rVV10": 748.0, "optB88-vdW": 498.0}, {"member": "Pt(acac)2", "note": "No temperature can be given in RPBE. With shared crowding, 473 K. The precursor's carbon has no sink in the model's main runs, so any that stays shuts the face, and limits the growth by assumption. A lack of deposition by the precursor alone, or a window's upper end, is therefore no sign that it's stable. In the other limit, if its carbon can also become graphite with no barrier, which may be too easy, the precursor alone first goes on depositing at 175 °C in rev-vdW-DF2. Only bare C atoms and chains become graphite, so any other fragments can jam the face, and delay that by over 100 K.", "rev-vdW-DF2": 448.0, "r²SCAN+rVV10": 423.0, "optB88-vdW": 473.0}], "agreement": {"margin": 25.0, "all methods but RPBE": {"on_each_member's_sign": {"agree": 6, "disagree": 0}, "on_each_pair's_order": {"agree": 10, "disagree": 0, "too_close_to_tell": 5}}, "all methods": {"on_each_member's_sign": {"agree": 6, "disagree": 0}, "on_each_pair's_order": {"agree": 9, "disagree": 1, "too_close_to_tell": 5}}, "r²SCAN+rVV10 against rev-vdW-DF2": {"on_each_member's_sign": {"agree": 6, "disagree": 0}, "on_each_pair's_order": {"agree": 11, "disagree": 0, "too_close_to_tell": 4}, "mean_difference": 25.0, "mean_absolute_difference_as_percent_of_the_mean_size": 6.1, "mean_absolute_difference_in_changes_between_members_as_percent_of_their_mean_size": 22.2}, "optB88-vdW against rev-vdW-DF2": {"on_each_member's_sign": {"agree": 6, "disagree": 0}, "on_each_pair's_order": {"agree": 11, "disagree": 0, "too_close_to_tell": 4}, "mean_difference": -37.5, "mean_absolute_difference_as_percent_of_the_mean_size": 8.4, "mean_absolute_difference_in_changes_between_members_as_percent_of_their_mean_size": 40.5}, "RPBE against rev-vdW-DF2": {"on_each_member's_sign": {"agree": 2, "disagree": 0}, "on_each_pair's_order": {"agree": 0, "disagree": 1}, "mean_difference": 75.0, "mean_absolute_difference_as_percent_of_the_mean_size": 20.8, "mean_absolute_difference_in_changes_between_members_as_percent_of_their_mean_size": 200.0}}}, {"quantity": "the width of the film's window of self-limited growth up to 400 °C, in K (25 for each temperature in it)", "methods_and_checks": ["Our own mean-field simulations of thermal ALD on one face of the film, every 25 °C from 50 to 650 °C, with rate constants from plane-wave DFT: rev-vdW-DF2's structures and vibrations, and each functional's single points. Doses are 10 Pa of the precursor for 2 s and 100 Pa of each co-reactant for 10 s. optB88-vdW is close kin to rev-vdW-DF2, and RPBE has no dispersion, which can give a molecule a false barrier to landing. The model has only the film's own surface and buries free carbon only where a quantity says so, so it can miss the decomposition that ends a real window. It assumes that by-products never return, so that an uphill cycle can run, that a dose of Si or B limits itself, and that just one layer of a compound film can react in a cycle, and mixes freely. It also assumes that H and a co-reactant's own species don't crowd the precursor's, though in DFT's layers they do. Many windows rest on that, so a note gives rev-vdW-DF2's value with shared crowding where it differs. Each cycle has its own list of steps, whose choice can change a carbon-bearing precursor's growth hundreds of times, and decide whether there is any. A full layer can jam, since a step's products need their whole size in it, which can give a false lack of growth. Growth can be very sensitive to those sizes: making one residue 7% smaller cut one cycle's a hundredfold, and giving fragments that differ only in H their own sizes, in place of one, moved some onsets by over 200 K, in several functionals alike. Growth counts as the film's where it's near its composition, the precursor doesn't go on depositing with its residues, and no one foreign solid stays favoured, with over one atom a nm² of its foreign elements on the face, through all the doses (in unlimited growth, the precursor's) of the last cycle, or of most of the last ones where they swing. One usually is after some dose, so a real film may be impure. Growth doesn't count as self-limited where a longer dose of the precursor, or of a co-reactant with Al or Zn, was found to raise the deposit steeply, to several layers. All four functionals put every checked deposition from a halide, a carbonyl or RuO4 too far uphill, by about half of its enthalpy's mean size, so a lack of growth, or etching, may be false even where they agree. This model missed our pass mark against published processes (70% of each outcome right, and temperatures within 50 K, better than guessing their median and 75% in order). So did an earlier version, whose cases guided its changes. It ran at its own doses, on flat faces, and is fitted to no case, but wasn't built blind to any. Growth counted, self-limited or not, at any temperature that the paper tried, unless one foreign solid stayed favoured. The figures are rev-vdW-DF2's. Its new cases are too few for a pass. Of 6 processes that grew the metal, it grew it in 3, but all of those are just old cases with one more dose. In 6 that grew an oxide or a nitride, it grew no metal, but nothing else either. For 7 precursors, its temperatures of decomposition were a mean 219 K from the published ones (42% of the absolute temperature; +162 K with its sign), or 120 K (23%; +40 K) if their carbon can become graphite, against 85 K for guessing their median. Many of the published ones are only upper bounds, and one is disputed. On the old cases, which are no test of the changes, it grew the metal in 19 of the 24 that did (RPBE in 4, and rev-vdW-DF2 in 2 if every adsorbate crowds every other), and wrongly in 3 of the 11 that didn't. It was off by 78 K (16%; +58 K) in 18 lowest reported temperatures of growth, against 47 K for guessing, and by 267 K (50%; +255 K) in 8 of decomposition, or 126 K (24%; +37 K) with graphite, against 86 K. Temperatures outside 50 to 650 °C count as those ends, and without graphite 9 of the 15 precursors didn't decompose below 650 °C. Most of the processes that grew the metal burn the ligands of Ru, Rh or Ir, and none confirms the model's growth from a chloride, or of a silicide or an aluminide. The model also missed our pass mark on published processes for Co, Cu, Ni, Pt, W and four nitrides, with no silicide or aluminide among them. They were listed beforehand, but the model was then changed after runs on closely related cycles, and a few weren't calculated. In rev-vdW-DF2 it grew the metal in 13 of 15 that did (7 if every adsorbate crowds every other, and 4 in RPBE), though two of those were only a Cu precursor's own decomposition. The count stayed at 13 until more of nitrogen's steps were added, which made it 14, but that came after these results had been seen, so the gain is no test. It grew the metal in just 2 of 12 more that had been set aside as poorer tests. It grew a conducting nitride in 2 of 10 that did, and only from 450 °C. Of 28 that gave an oxide, another nitride or nothing, it wrongly grew the conductor in 11 (4 with that crowding), and nothing in 14. With O₂ or O₃ as the only co-reactant, all 12 processes of Co, Cu, Ni and W really gave oxides, but it gave the metal in 7. It was off by a mean 122 K (23% of the absolute temperature; +89 K with its sign) in 11 lowest reported temperatures of growth, most of all on the nitrides, against 79 K for guessing their median. In 11 temperatures of decomposition, many only bounds and none on Cu or Ni, it was off by 264 K (51%; +264 K), or 135 K (26%; +84 K) with graphite, against 66 K. Those figures count as 650 °C the 2 that didn't grow below that, and the 7 that didn't decompose (1 with graphite)."], "members": [{"member": "Pt(CH2CHCH2)2", "note": "As the precursor lands, a ligand already lets go of much of its hold on the metal, so its binding includes that, and its first barriers aren't those of the whole molecule. Whether a search finds such a form is partly chance, and can make similar precursors' binding differ by over 2 eV. The precursor's carbon has no sink in the model's main runs, so any that stays shuts the face, and limits the growth by assumption. A lack of deposition by the precursor alone, or a window's upper end, is therefore no sign that it's stable. In the other limit, if its carbon can also become graphite with no barrier, which may be too easy, the precursor alone first goes on depositing at 50 °C in rev-vdW-DF2. Only bare C atoms and chains become graphite, so any other fragments can jam the face, and delay that by over 100 K. Growth counts as self-limited at 300 °C in rev-vdW-DF2; 350 to 375 °C in r²SCAN+rVV10; 250 °C in optB88-vdW, though it's unlimited at a lower temperature. Only thresholds tell the two apart, so it may still rise in step with the dose. ", "rev-vdW-DF2": 0.0, "r²SCAN+rVV10": 0.0, "optB88-vdW": 0.0, "RPBE": 0.0}, {"member": "Pt(CH3)2(CO)2", "note": "The precursor's carbon has no sink in the model's main runs, so any that stays shuts the face, and limits the growth by assumption. A lack of deposition by the precursor alone, or a window's upper end, is therefore no sign that it's stable. In the other limit, if its carbon can also become graphite with no barrier, which may be too easy, the precursor alone first goes on depositing at 125 °C in rev-vdW-DF2. Only bare C atoms and chains become graphite, so any other fragments can jam the face, and delay that by over 100 K.", "rev-vdW-DF2": 0.0, "r²SCAN+rVV10": 0.0, "optB88-vdW": 0.0, "RPBE": 0.0}, {"member": "Pt(CH3)2(cod)", "note": "As the precursor lands, a ligand already lets go of much of its hold on the metal, so its binding includes that, and its first barriers aren't those of the whole molecule. Whether a search finds such a form is partly chance, and can make similar precursors' binding differ by over 2 eV. The precursor's carbon has no sink in the model's main runs, so any that stays shuts the face, and limits the growth by assumption. A lack of deposition by the precursor alone, or a window's upper end, is therefore no sign that it's stable. In the other limit, if its carbon can also become graphite with no barrier, which may be too easy, the precursor alone first goes on depositing at 450 °C in rev-vdW-DF2. Only bare C atoms and chains become graphite, so any other fragments can jam the face, and delay that by over 100 K.", "rev-vdW-DF2": 0.0, "r²SCAN+rVV10": 0.0, "optB88-vdW": 0.0, "RPBE": 0.0}, {"member": "Pt(CH3)3Cp", "note": "As the precursor lands, a ligand already lets go of much of its hold on the metal, so its binding includes that, and its first barriers aren't those of the whole molecule. Whether a search finds such a form is partly chance, and can make similar precursors' binding differ by over 2 eV. The precursor's carbon has no sink in the model's main runs, so any that stays shuts the face, and limits the growth by assumption. A lack of deposition by the precursor alone, or a window's upper end, is therefore no sign that it's stable. In the other limit, if its carbon can also become graphite with no barrier, which may be too easy, the precursor alone first goes on depositing at 425 °C in rev-vdW-DF2. Only bare C atoms and chains become graphite, so any other fragments can jam the face, and delay that by over 100 K.", "rev-vdW-DF2": 0.0, "r²SCAN+rVV10": 0.0, "optB88-vdW": 0.0, "RPBE": 0.0}, {"member": "Pt(MeCp)(CH3)3", "note": "The precursor's carbon has no sink in the model's main runs, so any that stays shuts the face, and limits the growth by assumption. A lack of deposition by the precursor alone, or a window's upper end, is therefore no sign that it's stable. In the other limit, if its carbon can also become graphite with no barrier, which may be too easy, the precursor alone first goes on depositing at 425 °C in rev-vdW-DF2. Only bare C atoms and chains become graphite, so any other fragments can jam the face, and delay that by over 100 K.", "rev-vdW-DF2": 0.0, "r²SCAN+rVV10": 0.0, "optB88-vdW": 0.0, "RPBE": 0.0}, {"member": "Pt(PF3)4", "rev-vdW-DF2": 0.0, "r²SCAN+rVV10": 0.0, "optB88-vdW": 0.0, "RPBE": 0.0}, {"member": "Pt(acac)2", "note": "The precursor's carbon has no sink in the model's main runs, so any that stays shuts the face, and limits the growth by assumption. A lack of deposition by the precursor alone, or a window's upper end, is therefore no sign that it's stable. In the other limit, if its carbon can also become graphite with no barrier, which may be too easy, the precursor alone first goes on depositing at 175 °C in rev-vdW-DF2. Only bare C atoms and chains become graphite, so any other fragments can jam the face, and delay that by over 100 K.", "rev-vdW-DF2": 0.0, "r²SCAN+rVV10": 0.0, "optB88-vdW": 0.0, "RPBE": 0.0}, {"member": "PtF6", "note": "PtF4 or PtF5 leaves as fast as its vapour pressure in the model allows at 50 to 75 °C in rev-vdW-DF2; 175 to 200 °C in r²SCAN+rVV10; 100 to 150 °C in optB88-vdW. That rate is an upper bound, and the pressure can be several powers of ten off, so any etching, onset or end of growth there is unsure.", "rev-vdW-DF2": 0.0, "r²SCAN+rVV10": 0.0, "optB88-vdW": 0.0, "RPBE": 0.0}], "agreement": {"margin": 25.0, "all methods but RPBE": {"on_each_member's_sign": {"agree": 0, "disagree": 0, "too_close_to_tell": 8}, "on_each_pair's_order": {"agree": 0, "disagree": 0, "too_close_to_tell": 28}}, "all methods": {"on_each_member's_sign": {"agree": 0, "disagree": 0, "too_close_to_tell": 8}, "on_each_pair's_order": {"agree": 0, "disagree": 0, "too_close_to_tell": 28}}, "r²SCAN+rVV10 against rev-vdW-DF2": {"on_each_member's_sign": {"agree": 0, "disagree": 0, "too_close_to_tell": 8}, "on_each_pair's_order": {"agree": 0, "disagree": 0, "too_close_to_tell": 28}, "mean_difference": 0.0, "mean_absolute_difference_as_percent_of_the_mean_size": null, "mean_absolute_difference_in_changes_between_members_as_percent_of_their_mean_size": null}, "optB88-vdW against rev-vdW-DF2": {"on_each_member's_sign": {"agree": 0, "disagree": 0, "too_close_to_tell": 8}, "on_each_pair's_order": {"agree": 0, "disagree": 0, "too_close_to_tell": 28}, "mean_difference": 0.0, "mean_absolute_difference_as_percent_of_the_mean_size": null, "mean_absolute_difference_in_changes_between_members_as_percent_of_their_mean_size": null}, "RPBE against rev-vdW-DF2": {"on_each_member's_sign": {"agree": 0, "disagree": 0, "too_close_to_tell": 8}, "on_each_pair's_order": {"agree": 0, "disagree": 0, "too_close_to_tell": 28}, "mean_difference": 0.0, "mean_absolute_difference_as_percent_of_the_mean_size": null, "mean_absolute_difference_in_changes_between_members_as_percent_of_their_mean_size": null}}}]}